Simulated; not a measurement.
{"material": "P4/mmm TiAlN₂(001) [rock salt (100)] on I-42d ZnSnAs₂(100)", "family": "metals on semiconductors and insulators", "design": {"substrate": "ZnSnAs2", "film": "TiAlN2", "fit": 1}, "method": "One abrupt interface between two stoichiometric slabs in vacuum, at 0 K, with the film strained to the substrate. Indices are on the axes of each space group's standard setting. Each crystal was relaxed beforehand in r²SCAN+rVV10 in VASP. The learned potential PET-MAD ranked its faces and endings, and with D3 chose the arrangement, and but for magnetic metals and some other magnets set the film's thinning and inner displacements and each slab's far face, which DFT holds as they are. r²SCAN+rVV10 in our DFT code (PAW, 480 eV, dipole correction) relaxed up to 6 Å on each side of the interface, and the same atoms of each slab alone, for up to three pairs of endings. The values are those of the pair with the highest work of separation less the cost of its two cuts, which is the potential's less what the bare slabs gain in DFT. Band edges are those of the unstrained bulk crystals in HSE06, plus any spin–orbit shift from r²SCAN in VASP, lined up by the atoms' potentials in each slab's middle, and followed to the interface along any field there.", "check_against_measurements": {"summary": "The barriers were compared with published measurements on 249 pairs, whatever face was measured and with a pair's two barriers related by its measured gap, and were 0.45 eV off for electrons and 0.53 for holes (root mean square), with the largest misses on wide gaps. Their differences between two substrates under one metal beat predicting none, though for electrons only narrowly without the gaps of over 5 eV, but those between two metals on one substrate didn't: they were 0.44 eV off against 0.38, though 70% of those measured at 0.2 eV or more had the right sign. The works were compared with those of 62 pairs, mostly from liquid drops on ceramics or glass and then raised by 28% (the median by which the solid metals' calculated surface energies exceed their liquids' measured surface tensions), and were 0.76 J/m² too high on average, most of all on nitrides, SiC and diamond, and their differences were worse than predicting none (1.04 against 0.54 J/m²). The dipole is unchecked. Where two metals' barriers were calculated to differ by 0.65 eV or more, the measured difference was typically a third of that, so a ranking of metals is the calculation's, and may not hold in real contacts. The 25 electron barriers that were calculated at 0.6 eV or less, with 1.5 eV or more for holes, were 0.5 eV too low on average. About a fifth of the library was added after this comparison: most of its magnets, ordered alloys and semimetals, every crystal of over 24 atoms, and those with Pr, Nd or a noble gas. Eleven electron barriers with those metals, seven of them Cr's, were then 0.77 eV off, or 0.43 without Cr on BN, which was 2.2 eV too low. Three more were stopped unfinished.", "properties": {"electron barrier": {"bar": "missed, with an error in a change of substrate of 0.63 eV, against a bar of 0.40 and 1.31 for predicting no change", "least_change_taken_as_resolved": "0.65 eV"}, "hole barrier": {"bar": "missed, with an error in a change of substrate of 0.80 eV, against a bar of 0.40 and 1.71 for predicting no change", "least_change_taken_as_resolved": "0.8 eV"}}, "failed": {"a barrier's change between two metals on one substrate": "an error of 0.44 eV, against a bar of 0.40 and 0.38 for predicting no change", "work of separation": "an error in a change of 1.04 J/m², against a bar of 0.45 and 0.54 for predicting no change"}}, "warnings": ["Under this face, TiAlN₂'s ordered cell has planes with unlike shares of Al and Ti, where a random alloy's are alike. So its bare levels and the values belong to this ordering and ending, and needn't be the alloy's.", "TiAlN₂ is a small ordered cell, which stands for a crystal whose mixed atoms are usually disordered.", "Nothing tests how far the two crystals would react in time, or whether this interface could be grown. Other faces, endings or oxygen contents can give very different values."], "caution": "Some of these results are doubtful; see the notes after them.", "substrate": {"formula": "ZnSnAs2", "space_group": "I-42d", "lattice_lengths_A": [5.851, 5.851, 11.709], "face": "(100)", "cells_in_the_ending": 1, "outer_planes_before_relaxing": "ZnSn, As₄ at 1.5 Å, Zn₂Sn₂ at 2.9 Å (the cut goes through a plane of Zn₂Sn₂, and leaves it partly filled, with ZnSn)", "on_the_relaxed_bare_face": "each element's outermost atom lies at a depth of 0.0 Å for Zn, 0.2 Å for Sn and 0.2 Å for As", "hse06_gap_eV": 0.64, "r2scan_rvv10_gap_without_spin_orbit_coupling_eV": 0.35, "spin_orbit_coupling_included": true, "bare_ionisation_energy_eV": 4.84, "bare_electron_affinity_eV": 4.2}, "film": {"formula": "TiAlN2", "space_group": "P4/mmm", "lattice_lengths_A": [2.923, 2.923, 4.207], "face": "(001)", "cells_in_the_ending": 1, "outer_planes_before_relaxing": "TiN, AlN at 2.1 Å", "on_the_relaxed_bare_face": "each element's outermost atom lies at a depth of 0.0 Å for N, 0.0 Å for Ti and 2.1 Å for Al", "note": "The lattice lengths are the unstrained crystal's, and the bare levels the strained film's.", "bare_work_function_eV": 1.68}, "fit": "8 cells of TiAlN₂(001) on 1 of ZnSnAs₂(100), with [100] along [010], in 68.5 Å² and 160 atoms; the film is strained by +0.1% and +0.1% in the plane and +0.2% along its normal", "values": {"electron_barrier_eV": 0.0, "hole_barrier_eV": 0.64, "work_of_separation_J_per_m2": 1.63, "shortest_distance_across_A": 2.17, "interface_dipole_eV": -2.52}, "standard_errors": {"electron_barrier_eV": 0.2, "hole_barrier_eV": 0.2, "interface_dipole_eV": 0.2}, "definitions": {"electron_barrier_eV": "The substrate's conduction edge less the Fermi level.", "hole_barrier_eV": "The Fermi level less the substrate's valence edge.", "work_of_separation_J_per_m2": "The energy to part the interface into two relaxed slabs, with the film still strained.", "shortest_distance_across_A": "The shortest distance between an atom of the substrate and one of the film.", "interface_dipole_eV": "How far joining raises the film's levels against the substrate's, from where a common vacuum level puts them.", "standard_errors": "Rough allowances for tied endings, a field in a slab, charge in r²SCAN's bands or a semimetal's gap on the k-mesh. They aren't statistical, and leave out the method's own error."}, "search": ["the learned potential PET-MAD, with D3's dispersion, relaxed 32 placings of 4 pairs of endings, and has a work of separation of 1.66 J/m² for this one", "ZnSnAs₂ ends, before relaxing and in one cell of its face, in ZnSn, As₄ at 1.5 Å, Zn₂Sn₂ at 2.9 Å (the cut goes through a plane of Zn₂Sn₂, and leaves it partly filled, with ZnSn)", "TiAlN₂ ends, before relaxing and in one cell of its face, in TiN, AlN at 2.1 Å", "TiAlN₂'s indices are on its ordered cell's axes, and its (001) is the (100) face of its parent rock salt"], "other_endings": ["in the same DFT with TiAlN₂ ending in AlN, TiN at 2.1 Å, which ranks 0.29 J/m² behind: electron barrier −0.04 eV, hole barrier 0.68 eV, dipole −1.54 eV and work of separation 1.35 J/m², with a bare work function of 2.63 eV for TiAlN₂ and N–Zn nearest across (its joined cell's furthest atom, of Sn, moved 1.59 Å; less sure, for charge in r²SCAN's own bands, a negative barrier, a rearranged joined cell and a rearranged bare slab)", "in the same DFT with ZnSnAs₂ ending in As₂, Zn₂Sn₂ at 1.6 Å, As₄ at 3.1 Å (the cut goes through a plane of As₄, and leaves it partly filled, with As₂), which ranks 0.55 J/m² behind: electron barrier 0.19 eV, hole barrier 0.46 eV, dipole −2.88 eV and work of separation 1.00 J/m², with a bare ionisation energy of 5.02 eV for ZnSnAs₂ and N–As nearest across (its joined cell's furthest atom, of Zn, moved 0.62 Å; less sure, for charge in r²SCAN's own bands)"], "bonding": "shortest distance across 2.17 Å (N–Zn, the film's atom first); contacts within 1.17 times their covalent radii and 0.7 Å of both atoms' shortest: N–Zn 1.5 per nm² at 2.17 Å, Ti–As 5.8 per nm² at 2.67–2.73 Å, Ti–Sn 4.4 per nm² at 2.76–3.36 Å", "structure": {"cell_A": [[5.851, 0.0, 0.0], [0.0, 11.709, 0.0], [0.0, 0.0, 50.4]], "symbols": "Zn Sn As As As As Zn Zn Sn Sn As As As As Zn Zn Sn Sn As As As As Zn Zn Sn Sn As As As As Zn Zn Sn Sn As As As As Zn Zn Sn Sn As As As As Zn Zn Sn Sn As As As As Zn Zn Sn Sn As As As As Zn Sn Al N Ti N Al N Ti N Al N Ti N Al N Ti N Al N Ti N Al N Ti N Al N Ti N Al N Ti N Al N Ti N Al N Ti N Al N Ti N Al N Ti N Al N Ti N Al N Ti N Al N Ti N Al N Ti N Al N Ti N Al N Ti N Al N Ti N Al N Ti N Al N Ti N Al N Ti N Al N Ti N Al N Ti N", "substrate_atoms": 64, "positions_from_the_learned_potential_A": [[5.84, 0.04, 8.98], [5.37, 6.29, 7.32], [4.2, 10.08, 9.12], [1.63, 1.67, 9.1], [0.97, 6.69, 9.5], [4.99, 4.96, 9.52], [3.01, 5.8, 10.79], [0.17, 2.83, 10.7], [2.87, 0.05, 10.73], [5.76, 8.78, 10.81], [1.5, 4.37, 12.11], [4.19, 7.33, 12.3], [4.54, 1.49, 12.2], [1.46, 10.22, 12.37], [0.0, 0.0, 13.7], [2.93, 8.78, 13.7], [0.0, 5.85, 13.7], [2.93, 2.93, 13.7], [4.39, 10.25, 15.02], [1.32, 1.46, 15.16], [1.6, 7.32, 15.16], [4.39, 4.39, 15.3], [2.93, 5.85, 16.62], [0.0, 2.93, 16.62], [2.93, 0.0, 16.62], [0.0, 8.78, 16.62], [1.46, 4.39, 17.95], [4.25, 7.32, 18.09], [4.53, 1.46, 18.09], [1.46, 10.25, 18.22], [0.0, 0.0, 19.55], [2.93, 8.78, 19.55], [0.0, 5.85, 19.55], [2.93, 2.93, 19.55], [4.39, 10.25, 20.87], [1.32, 1.46, 21.01], [1.6, 7.32, 21.01], [4.39, 4.39, 21.15], [2.93, 5.85, 22.47], [0.0, 2.93, 22.47], [2.93, 0.0, 22.47], [0.0, 8.78, 22.47], [1.46, 4.39, 23.8], [4.25, 7.32, 23.94], [4.53, 1.46, 23.94], [1.46, 10.25, 24.07], [0.0, 0.0, 25.4], [2.93, 8.78, 25.4], [0.0, 5.85, 25.4], [2.93, 2.93, 25.4], [4.38, 10.24, 26.7], [1.35, 1.46, 26.84], [1.58, 7.35, 26.84], [4.36, 4.39, 27.04], [2.78, 5.9, 28.36], [0.13, 2.92, 28.32], [2.97, 0.02, 28.31], [5.78, 8.75, 28.31], [1.25, 4.52, 29.82], [4.45, 7.11, 29.83], [4.71, 1.22, 29.83], [1.28, 10.42, 29.86], [2.93, 8.79, 30.45], [3.68, 3.63, 30.11], [2.98, 5.88, 42.99], [4.44, 4.41, 43.08], [4.44, 4.41, 40.92], [2.98, 5.87, 40.92], [2.98, 5.87, 38.84], [4.44, 4.41, 38.84], [4.44, 4.41, 36.76], [2.98, 5.88, 36.78], [2.98, 5.87, 34.67], [4.44, 4.41, 34.71], [4.48, 4.45, 32.63], [2.98, 5.88, 32.69], [2.98, 2.95, 42.99], [4.44, 1.48, 43.08], [4.44, 1.48, 40.92], [2.98, 2.95, 40.92], [2.98, 2.95, 38.84], [4.44, 1.48, 38.84], [4.44, 1.49, 36.76], [2.98, 2.95, 36.78], [2.98, 2.96, 34.67], [4.44, 1.49, 34.7], [4.44, 1.47, 32.54], [2.97, 2.93, 32.69], [2.98, 0.02, 42.99], [4.44, 10.27, 43.08], [4.44, 10.27, 40.92], [2.98, 0.02, 40.92], [2.98, 0.02, 38.84], [4.44, 10.27, 38.84], [4.44, 10.26, 36.76], [2.98, 0.02, 36.78], [2.98, 0.03, 34.67], [4.43, 10.26, 34.69], [4.46, 10.29, 32.65], [2.97, 0.03, 32.68], [2.98, 8.8, 42.99], [4.44, 7.34, 43.08], [4.44, 7.34, 40.92], [2.98, 8.8, 40.92], [2.98, 8.8, 38.84], [4.44, 7.34, 38.84], [4.44, 7.34, 36.75], [2.98, 8.8, 36.78], [2.98, 8.8, 34.67], [4.44, 7.35, 34.69], [4.45, 7.35, 32.52], [2.97, 8.81, 32.67], [0.06, 5.88, 42.99], [1.51, 4.41, 43.08], [1.52, 4.41, 40.92], [0.05, 5.87, 40.92], [0.06, 5.87, 38.84], [1.52, 4.41, 38.84], [1.52, 4.41, 36.76], [0.06, 5.88, 36.78], [0.05, 5.87, 34.68], [1.52, 4.41, 34.7], [1.52, 4.41, 32.48], [0.06, 5.88, 32.72], [0.06, 2.95, 42.99], [1.51, 1.48, 43.08], [1.52, 1.48, 40.92], [0.05, 2.95, 40.92], [0.06, 2.95, 38.84], [1.52, 1.48, 38.84], [1.52, 1.48, 36.76], [0.06, 2.95, 36.78], [0.06, 2.96, 34.67], [1.52, 1.49, 34.7], [1.5, 1.48, 32.66], [0.06, 2.95, 32.69], [0.06, 0.02, 42.99], [1.51, 10.27, 43.08], [1.52, 10.27, 40.92], [0.05, 0.02, 40.92], [0.06, 0.02, 38.84], [1.52, 10.27, 38.84], [1.52, 10.26, 36.75], [0.05, 0.02, 36.77], [0.05, 0.03, 34.69], [1.52, 10.26, 34.69], [1.5, 10.28, 32.57], [0.05, 0.03, 32.73], [0.06, 8.8, 42.99], [1.51, 7.34, 43.08], [1.52, 7.34, 40.92], [0.05, 8.8, 40.92], [0.06, 8.8, 38.84], [1.52, 7.34, 38.84], [1.52, 7.34, 36.76], [0.05, 8.8, 36.77], [0.05, 8.8, 34.67], [1.52, 7.34, 34.69], [1.5, 7.31, 32.66], [0.05, 8.8, 32.68]], "relaxed_positions_A": [[5.84, 0.04, 8.98], [5.37, 6.29, 7.32], [4.2, 10.08, 9.12], [1.63, 1.67, 9.1], [0.97, 6.69, 9.5], [4.99, 4.96, 9.52], [3.01, 5.8, 10.79], [0.17, 2.83, 10.7], [2.87, 0.05, 10.73], [5.76, 8.78, 10.81], [1.5, 4.37, 12.11], [4.19, 7.33, 12.3], [4.54, 1.49, 12.2], [1.46, 10.22, 12.37], [0.0, 0.0, 13.7], [2.93, 8.78, 13.7], [0.0, 5.85, 13.7], [2.93, 2.93, 13.7], [4.39, 10.25, 15.02], [1.32, 1.46, 15.16], [1.6, 7.32, 15.16], [4.39, 4.39, 15.3], [2.93, 5.85, 16.62], [0.0, 2.93, 16.62], [2.93, 0.0, 16.62], [0.0, 8.78, 16.62], [1.46, 4.39, 17.95], [4.25, 7.32, 18.09], [4.53, 1.46, 18.09], [1.46, 10.25, 18.22], [0.0, 0.0, 19.55], [2.93, 8.78, 19.55], [0.0, 5.85, 19.55], [2.93, 2.93, 19.55], [4.39, 10.25, 20.87], [1.32, 1.46, 21.01], [1.6, 7.32, 21.01], [4.39, 4.39, 21.15], [2.93, 5.85, 22.47], [0.0, 2.93, 22.47], [2.93, 0.0, 22.47], [0.0, 8.78, 22.47], [1.46, 4.39, 23.8], [4.25, 7.32, 23.94], [4.53, 1.46, 23.94], [1.46, 10.25, 24.07], [0.0, 0.0, 25.4], [2.93, 8.78, 25.4], [0.0, 5.85, 25.4], [2.93, 2.93, 25.4], [4.38, 10.24, 26.7], [1.35, 1.45, 26.83], [1.58, 7.35, 26.84], [4.36, 4.39, 27.04], [2.78, 5.9, 28.36], [0.12, 2.9, 28.32], [2.96, 0.0, 28.32], [5.77, 8.74, 28.33], [1.25, 4.48, 29.8], [4.44, 7.08, 29.84], [4.68, 1.23, 29.82], [1.28, 10.4, 29.87], [2.97, 8.83, 30.5], [3.7, 3.65, 30.08], [2.98, 5.88, 43.04], [4.43, 4.42, 43.13], [4.44, 4.41, 40.97], [2.98, 5.88, 40.97], [2.98, 5.88, 38.89], [4.44, 4.41, 38.89], [4.44, 4.41, 36.8], [2.98, 5.88, 36.81], [2.98, 5.87, 34.67], [4.43, 4.41, 34.72], [4.48, 4.45, 32.6], [2.98, 5.88, 32.7], [2.98, 2.95, 43.04], [4.43, 1.49, 43.13], [4.44, 1.49, 40.97], [2.98, 2.95, 40.97], [2.98, 2.95, 38.89], [4.44, 1.49, 38.89], [4.44, 1.49, 36.79], [2.98, 2.95, 36.81], [2.98, 2.97, 34.68], [4.44, 1.49, 34.72], [4.45, 1.48, 32.53], [2.96, 2.93, 32.71], [2.98, 0.03, 43.04], [4.43, 10.27, 43.13], [4.44, 10.27, 40.97], [2.98, 0.02, 40.97], [2.98, 0.02, 38.89], [4.44, 10.27, 38.89], [4.44, 10.27, 36.79], [2.98, 0.02, 36.8], [2.98, 0.02, 34.69], [4.43, 10.26, 34.7], [4.47, 10.3, 32.62], [2.98, 0.03, 32.69], [2.98, 8.81, 43.04], [4.43, 7.34, 43.13], [4.44, 7.34, 40.97], [2.98, 8.81, 40.97], [2.98, 8.81, 38.89], [4.44, 7.34, 38.89], [4.44, 7.34, 36.79], [2.98, 8.81, 36.81], [2.98, 8.8, 34.68], [4.44, 7.35, 34.71], [4.46, 7.35, 32.49], [2.98, 8.81, 32.67], [0.05, 5.88, 43.04], [1.51, 4.42, 43.13], [1.51, 4.41, 40.97], [0.05, 5.88, 40.97], [0.05, 5.88, 38.89], [1.51, 4.41, 38.89], [1.51, 4.42, 36.8], [0.05, 5.88, 36.8], [0.05, 5.87, 34.69], [1.52, 4.41, 34.72], [1.51, 4.42, 32.46], [0.06, 5.88, 32.73], [0.05, 2.95, 43.04], [1.51, 1.49, 43.13], [1.51, 1.49, 40.97], [0.05, 2.95, 40.97], [0.05, 2.95, 38.89], [1.51, 1.49, 38.89], [1.52, 1.49, 36.79], [0.05, 2.95, 36.81], [0.05, 2.97, 34.68], [1.51, 1.49, 34.72], [1.52, 1.5, 32.67], [0.06, 2.95, 32.7], [0.05, 0.03, 43.04], [1.51, 10.27, 43.13], [1.51, 10.27, 40.97], [0.05, 0.02, 40.97], [0.05, 0.02, 38.89], [1.51, 10.27, 38.89], [1.51, 10.27, 36.79], [0.05, 0.02, 36.8], [0.05, 0.03, 34.7], [1.52, 10.26, 34.71], [1.51, 10.29, 32.56], [0.06, 0.04, 32.73], [0.05, 8.81, 43.04], [1.51, 7.34, 43.13], [1.51, 7.34, 40.97], [0.05, 8.81, 40.97], [0.05, 8.81, 38.89], [1.51, 7.34, 38.89], [1.52, 7.34, 36.78], [0.05, 8.8, 36.8], [0.05, 8.8, 34.68], [1.52, 7.36, 34.7], [1.5, 7.31, 32.64], [0.05, 8.81, 32.68]], "largest_force_eV_per_A": 0.052}, "notes_on_the_results": {"known_limit": "Against measurements of liquid metals on crystals with a gap, this method's works of separation did worse than predicting no change. They are those of ideal, clean faces, and can be many times the measured ones, above all on diamond, SiC and nitrides. Our DFT code often warns that a k-mesh, which is shifted off Γ, lacks the crystal's symmetry. For 107 bulk crystals with that warning, the HSE06 gaps were within 0.1 eV of VASP's. Its effect on the slabs is untested. ", "warnings": ["ZnSnAs₂'s bare levels, and so the dipole, are those of its partly filled plane, and may be far from a real surface's. So may the line-up, where the crystals hardly bond.", "The Fermi level has reached r²SCAN's own conduction band, whose carriers hold it back, so the barriers are less sure. The edges are read just behind the relaxed atoms.", "The joined cell has rearranged, moving an atom of Sn in ZnSnAs₂ by 1.6 Å, and another search could end elsewhere.", "Alone, the slab of ZnSnAs₂ has rearranged, moving an atom of Sn by 1.3 Å. Its bare levels are that slab's, and the work is measured against it."]}, "run_times": ["structure search with the learned potential PET-MAD and D3 (160 atoms): 242 s on 16 vCPUs (AMD EPYC).", "r²SCAN+rVV10 potentials and edges of a bulk crystal in our DFT code (8 atoms): 6 s on 16 vCPUs (AMD EPYC).", "HSE06 band edges of a bulk crystal in our DFT code (8 atoms): 9 s on 16 vCPUs (AMD EPYC).", "r²SCAN+rVV10 relaxation of a slab in our DFT code, 7 runs (64 to 160 atoms): 61 to 1,024 s each on 16 vCPUs (AMD EPYC, Intel Xeon).", "r²SCAN+rVV10 single point of a slab in our DFT code, 3 runs (160 atoms): 296 to 429 s each on 60 vCPUs (Intel Xeon).", "r²SCAN+rVV10 single point of a slab in our DFT code, 4 runs (64 to 96 atoms): 136 to 239 s each on 16 vCPUs (Intel Xeon)."]}